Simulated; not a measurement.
{"what": "One Kr atom of 25 eV hits bare monoclinic HfO₂(-111), along the normal, as an ion from a plasma would", "aimed_at": "a point 0.1 Å from the highest Hf atom", "series": "Other records change one of the energy, the projectile, the angle, the aim and the surface.", "method": "Born–Oppenheimer dynamics on r²SCAN forces from plane-wave PAW DFT in VASP, at a cutoff of 400 eV, with the PAW files O_GW_new, Hf_sv_GW and Kr_GW, the Γ point, Gaussian smearing of 0.08 eV and no dipole correction. Our script moved the atoms by velocity Verlet, with a varying time step. The slab was relaxed in r²SCAN, to forces of 0.03 eV/Å, and starts at rest, with no thermal or zero-point motion. The Kr arrives as a neutral atom with 25 eV far from the surface, and stands for an ion that has been neutralised on its way in. The atoms at the slab's back are on weak springs, with friction and a mass of at least 16 daltons, so that they take up the shock as a deep solid would. Atoms over 4.6 Å to the side of the first contact have a weaker friction, which takes up what would have spread sideways, unless the projectile has touched them or they're off their sites. Spin-polarised states are tried as atoms come loose. They're also tried every 70 steps while a bond is broken. From 205 fs on, up to 32 more trials come every four steps while a recoil of B, C, N, O, S, Se, Mo or W that has been torn from its bonds has no moment, or has come back with a high spin (when a lower one is tried), and up to 20 of them every ten steps while a bond is broken and there's no spin. A torn recoil counts as loose. If a trial's state is lower, and the atom or group that gains the moment is loose, that gets the difference back as motion, having been pulled back by too high a state. Otherwise the difference is lost. Whatever comes clear of the slab is taken out of the cell, and its energy is corrected for the rest of its way by calculating it and the slab apart. The run ends 60 fs after the last atom had 1 eV or was on its way out, or at a limit of time or steps. It goes on for up to 510 fs after the hardest collision while a halogen, or a projectile heavier than He, is driven in and most of the energy is potential, since it may then rebound. This one first stopped at 205 fs, and was continued in case a displaced atom had been slow only at its turning point. If a bond has changed, an atom other than H is over 2 Å from its place, or the slab has gained or lost an atom, it's then relaxed with its back held, which is a sudden quench.", "surface": "The slab was cut from the bulk crystal, with 3 trilayers, of which the lowest is held. Its back is bare and relaxed. For this impact it was thickened by 3.2 Å of its crystal. The cell is Hf₄₈O₉₆, over 131 Å², and 12.0 Å thick. Here only 27 atoms count as its back, and the rest are free.", "known_errors": "This is one trajectory, and no yield or mean. The first collision changes smoothly with the aim and the energy, but what leaves and what damage stays can change wholly with a shift of a few tenths of an Å, as a real surface's vibrations would bring. The surface is undamaged, where one under a plasma is soon disordered. The electrons stay in their ground state, so an ion's neutralisation energy and any heating of the electrons are left out. Along the part of its path that lies no more than 1 Å outside the slab, Lindhard and Scharff's formula puts the projectile's loss to them at 0.3 eV (1% of its energy), which is only a rough guide for so slow an atom, and ignores the slab's gap, which should lessen it. The usual cells' sizes and frictions were tested with the learned potential NEP89 and a ZBL repulsion, on 780 impacts of Ar at 25 to 75 eV on 13 surfaces, against cells of about 800 to 1,500 atoms, which for the amorphous ones were wider but no deeper. The projectile's fate was the same in 97%, and the energy that it kept differed by a mean 0.4% of the impact's. Where either cell lost an atom off its top, both lost as many in about 70%. The counts of broken bonds differed by 28% of their mean. This sort of impact hasn't been checked against measurements.", "doubts": ["Some of these results are doubtful; see the notes after them."], "depths": "Depths count down from the host's top, which is the highest atom of its own elements in the slab at rest, outside any loose molecule, and are negative above that. Bonds are judged by distance.", "first_atoms_near_the_line_of_flight_in_r²SCAN": [{"atom": "O", "depth_Å": 0.0, "off_the_line_by_Å": 1.69, "bonded_to": "2 Hf", "its_shortest_bond_Å": 1.97, "Bader_charge_e": -1.19}, {"atom": "Hf", "depth_Å": 0.9, "off_the_line_by_Å": 0.1, "bonded_to": "6 O", "its_shortest_bond_Å": 1.97, "Bader_charge_e": 2.62}, {"atom": "O", "depth_Å": 2.5, "off_the_line_by_Å": 1.15, "bonded_to": "3 Hf", "its_shortest_bond_Å": 2.0, "Bader_charge_e": -1.28}, {"atom": "O", "depth_Å": 2.18, "off_the_line_by_Å": 1.94, "bonded_to": "4 Hf", "its_shortest_bond_Å": 2.11, "Bader_charge_e": -1.36}], "outcome_in_r²SCAN": "The Kr is reflected, and keeps 5.41 eV (21.6% of its energy). Nothing else leaves within 625 fs. No bond is left broken or new.", "the_trajectory_in_r²SCAN": {"fs": 625, "steps": 226, "the_projectile's_greatest_depth_Å": -0.68, "its_closest_approaches_Å": {"Hf": 1.71, "O": 2.15}, "what_came_clear": [{"what": "Kr", "through": "the top", "clear_after_fs": 115, "kinetic_energy_far_away_eV": 5.41, "degrees_from_the_normal": 16, "turned_by_degrees": 164, "cost_of_the_rest_of_its_way_when_taken_out_eV": 0.03}], "greatest_kinetic_energy_of_one_of_the_slab's_atoms_eV": {"O": {"in_the_trajectory": 3.12, "from_a_head-on_collision_of_two_free_atoms": 13.46}, "Hf": {"in_the_trajectory": 14.47, "from_a_head-on_collision_of_two_free_atoms": 21.74}}, "where_the_energy_is_at_the_end_eV": {"the_motion_of_all_that_left": 5.41, "the_motion_of_all_that_stayed": 4.96, "potential_energy": 5.69, "taken_up_by_friction": 9.76, "lost_by_the_total's_error": -0.82}, "some_steps": {"columns": ["fs", "the projectile's depth, Å", "its kinetic energy, eV", "its nearest atom, Å", "the slab's kinetic energy, eV", "the potential energy, eV"], "rows": [[1.3, -3.65, 25.03, "O 4.02", 0.0, -0.03], [9.8, -3.0, 25.05, "O 3.45", 0.0, -0.05], [18.4, -2.35, 24.96, "O 2.90", 0.0, 0.04], [27.0, -1.71, 24.02, "O 2.44", 0.05, 0.93], [35.7, -1.09, 17.7, "Hf 2.00", 0.42, 6.83], [43.3, -0.73, 3.04, "Hf 1.71", 3.94, 18.14], [58.7, -0.91, 4.18, "O 2.36", 15.36, 5.48], [76.7, -1.49, 5.31, "O 3.00", 12.6, 7.16], [94.4, -2.09, 5.45, "O 3.34", 8.59, 11.0], [112.7, -2.71, 5.44, "O 3.79", 6.82, 12.8], [155.2, null, null, null, 5.56, 13.83], [615.7, null, null, null, 5.22, 5.59]]}}, "the_hardest_collision": {"about": "The step with the greatest force on the projectile, before anything had left. Its potential energy counts from the slab at rest and the projectile far away, and is a single point in each method on r²SCAN's structures.", "fs": 43.3, "depth_Å": -0.73, "nearest_atom": "Hf", "distance_Å": 1.71, "r²SCAN_force_eV_per_Å": 60.1, "the_projectile's_kinetic_energy_eV": 3.04, "potential_energy_eV": {"r²SCAN": 18.14, "r²SCAN+rVV10": 17.93, "PBEsol": 17.37, "RPBE": 19.02}, "the_methods'_spread": "1.65 eV, which is 7% of the impact's energy"}, "starting_structure": {"about": "36 atoms at and beneath the first contact, relaxed in r²SCAN. All places are in Cartesian Å, with x and y from the aim, and z from the host's top. The line of flight crosses x = y = 0 at z = -0.90.", "cell": [[11.87, 0.0, 0.0], [-4.945, 11.033, 0.0], [0.0, 0.0, 26.0]], "r²SCAN_gap_on_these_k-points_eV": 4.42, "atoms": ["O 1.43 -0.90 0.00", "O -4.18 2.77 0.00", "O -1.24 1.86 -0.44", "O 4.37 -1.82 -0.44", "O -1.31 -1.90 -0.56", "O 4.96 1.78 -0.56", "O -0.65 5.46 -0.56", "Hf -0.09 -0.03 -0.90", "O 1.19 1.65 -0.96", "O -5.07 -2.03 -0.96", "O 1.32 -3.39 -1.17", "O -4.29 0.29 -1.17", "O 1.98 3.97 -1.17", "Hf -0.04 3.39 -1.18", "Hf -0.70 -3.96 -1.18", "Hf 2.52 -1.72 -1.43", "Hf -3.09 1.96 -1.43", "Hf -3.16 -1.50 -1.48", "Hf 3.10 2.18 -1.48", "O 3.52 0.17 -1.97", "O -2.08 3.85 -1.97", "O -2.74 -3.51 -1.97", "O -1.94 0.07 -2.18", "O 3.67 -3.60 -2.18", "O 0.83 -0.79 -2.50", "O 0.01 3.03 -3.14", "O -0.65 -4.32 -3.14", "O 2.71 2.11 -3.54", "O -3.55 -1.57 -3.54", "O 2.85 -1.68 -3.76", "O -2.75 2.00 -3.76", "O -1.13 -1.82 -4.22", "Hf -2.24 0.02 -4.30", "Hf 0.82 -1.23 -4.49", "O -0.31 0.59 -4.62", "Hf 0.96 2.17 -4.77"]}, "notes_on_the_results": {"doubts": ["The total energy rose by up to 0.82 eV (3% of the impact's energy)."]}, "run_times": ["r²SCAN relaxation in VASP (144 atoms): 2,528 s on 32 vCPUs (Intel Xeon).", "single points of a free atom or molecule in VASP, in several spin states (r²SCAN) (1 atoms): 33 s on 16 vCPUs (AMD EPYC).", "a leg of a r²SCAN trajectory in VASP, 4 runs (145 atoms): 3,910 to 7,272 s each on 32 vCPUs (AMD EPYC).", "r²SCAN relaxation in VASP, after an impact (144 atoms): 3,868 s on 32 vCPUs (AMD EPYC).", "single points in VASP (r²SCAN, r²SCAN+rVV10, PBEsol, RPBE), 2 runs (144 to 145 atoms): 492 to 798 s each on 32 vCPUs (AMD EPYC, Intel Xeon).", "single points of a free atom or molecule in VASP, in several spin states (r²SCAN, r²SCAN+rVV10, PBEsol, RPBE) (1 atoms): 46 s on 16 vCPUs (AMD EPYC).", "r²SCAN single point in VASP, with Bader's charges by critic2 (144 atoms): 340 s on 32 vCPUs (Intel Xeon)."]}